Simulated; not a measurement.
{"series": "The (0001) films of Al3Ir (space group P6_3/mmc) with both faces ending in Al that, as cut, lies 1.32 Å above the next layer, of Al and Ir", "what_changes": "the thickness", "about": "These values are gathered from the members' own records, and the series may have further members that aren't given here. A pair of members is compared in the methods that have both. The methods disagree on it if two put it in opposite orders, each by more than any stated margin, and it's otherwise too close to tell if one is within that margin. Signs are counted likewise. A percentage is null where the mean size is within the margin. Agreement between methods doesn't show that they're right.", "quantities": [{"quantity": "the ballistic conductance per area along [11-20], in 1/(fΩ m²)", "methods_and_checks": [{"for": ["0.39 nm, of Al3Ir", "0.77 nm, of Al6Ir2"], "about": "Plane-wave DFT in VASP, for perfect, free-standing cuts through the crystal, relaxed in r²SCAN in their shortest repeat, and scaled to each other method's lattice. PBEsol+SOC has spin–orbit coupling. Sizes are nominal. The ballistic conductance counts the open channels at 300 K, and isn't a resistivity. It hasn't been checked against measurements."}, {"for": ["1.16 nm, of Al9Ir3", "1.93 nm, of Al15Ir5", "3.10 nm, of Al24Ir8"], "about": "Plane-wave DFT in VASP, for perfect, free-standing cuts through the crystal, relaxed in r²SCAN in their shortest repeat, and scaled to each other method's lattice. Sizes are nominal. The ballistic conductance counts the open channels at 300 K, and isn't a resistivity. It hasn't been checked against measurements."}], "members": [{"member": "0.39 nm, of Al3Ir", "note": "It has moments in r²SCAN, unlike the bulk in these runs. r²SCAN tends to overestimate a metal's moments, so they may be too large or spurious. In r²SCAN two starts ended in different states of the spins, and this is the lowest that we found. PBEsol's state has some spin, which PBEsol+SOC leaves out, so their difference needn't have the size, or even the sign, of spin–orbit coupling's own effect. In PBEsol and RPBE two starts ended in different states of the spins. ", "r²SCAN": 0.679, "PBEsol": 0.701, "RPBE": 0.668, "PBEsol+SOC": 0.756}, {"member": "0.77 nm, of Al6Ir2", "note": "It has moments in r²SCAN, unlike the bulk in these runs. r²SCAN tends to overestimate a metal's moments, so they may be too large or spurious. In r²SCAN two starts ended in different states of the spins, and this is the lowest that we found. PBEsol's state has some spin, which PBEsol+SOC leaves out, so their difference needn't have the size, or even the sign, of spin–orbit coupling's own effect.", "r²SCAN": 0.552, "PBEsol": 0.549, "RPBE": 0.541, "PBEsol+SOC": 0.648}, {"member": "1.16 nm, of Al9Ir3", "note": "It has moments in r²SCAN, unlike the bulk in these runs. r²SCAN tends to overestimate a metal's moments, so they may be too large or spurious.", "r²SCAN": 0.389, "PBEsol": 0.392, "RPBE": 0.391}, {"member": "1.93 nm, of Al15Ir5", "note": "It has moments in r²SCAN, unlike the bulk in these runs. r²SCAN tends to overestimate a metal's moments, so they may be too large or spurious.", "r²SCAN": 0.308, "PBEsol": 0.353, "RPBE": 0.339}, {"member": "3.10 nm, of Al24Ir8", "note": "It has moments in r²SCAN, unlike the bulk in these runs. r²SCAN tends to overestimate a metal's moments, so they may be too large or spurious.", "r²SCAN": 0.282, "PBEsol": 0.316, "RPBE": 0.305}], "agreement": {"margin": 0.007, "all methods": {"on_each_member's_sign": {"agree": 5, "disagree": 0}, "on_each_pair's_order": {"agree": 10, "disagree": 0}}, "PBEsol against r²SCAN": {"on_each_member's_sign": {"agree": 5, "disagree": 0}, "on_each_pair's_order": {"agree": 10, "disagree": 0}, "mean_difference": 0.0202, "mean_absolute_difference_as_percent_of_the_mean_size": 4.8, "mean_absolute_difference_in_changes_between_members_as_percent_of_their_mean_size": 12.2}, "RPBE against r²SCAN": {"on_each_member's_sign": {"agree": 5, "disagree": 0}, "on_each_pair's_order": {"agree": 10, "disagree": 0}, "mean_difference": 0.0068, "mean_absolute_difference_as_percent_of_the_mean_size": 3.5, "mean_absolute_difference_in_changes_between_members_as_percent_of_their_mean_size": 11.4}, "PBEsol+SOC against r²SCAN": {"on_each_member's_sign": {"agree": 2, "disagree": 0}, "on_each_pair's_order": {"agree": 1, "disagree": 0}, "mean_difference": 0.0865, "mean_absolute_difference_as_percent_of_the_mean_size": 14.1, "mean_absolute_difference_in_changes_between_members_as_percent_of_their_mean_size": 15.0}}}, {"quantity": "the ballistic conductance per area along [1-100], in 1/(fΩ m²)", "methods_and_checks": [{"for": ["0.39 nm, of Al3Ir", "0.77 nm, of Al6Ir2"], "about": "Plane-wave DFT in VASP, for perfect, free-standing cuts through the crystal, relaxed in r²SCAN in their shortest repeat, and scaled to each other method's lattice. PBEsol+SOC has spin–orbit coupling. Sizes are nominal. The ballistic conductance counts the open channels at 300 K, and isn't a resistivity. It hasn't been checked against measurements."}, {"for": ["1.16 nm, of Al9Ir3", "1.93 nm, of Al15Ir5", "3.10 nm, of Al24Ir8"], "about": "Plane-wave DFT in VASP, for perfect, free-standing cuts through the crystal, relaxed in r²SCAN in their shortest repeat, and scaled to each other method's lattice. Sizes are nominal. The ballistic conductance counts the open channels at 300 K, and isn't a resistivity. It hasn't been checked against measurements."}], "members": [{"member": "0.39 nm, of Al3Ir", "note": "It has moments in r²SCAN, unlike the bulk in these runs. r²SCAN tends to overestimate a metal's moments, so they may be too large or spurious. In r²SCAN two starts ended in different states of the spins, and this is the lowest that we found. PBEsol's state has some spin, which PBEsol+SOC leaves out, so their difference needn't have the size, or even the sign, of spin–orbit coupling's own effect. In PBEsol and RPBE two starts ended in different states of the spins. ", "r²SCAN": 0.653, "PBEsol": 0.676, "RPBE": 0.644, "PBEsol+SOC": 0.727}, {"member": "0.77 nm, of Al6Ir2", "note": "It has moments in r²SCAN, unlike the bulk in these runs. r²SCAN tends to overestimate a metal's moments, so they may be too large or spurious. In r²SCAN two starts ended in different states of the spins, and this is the lowest that we found. PBEsol's state has some spin, which PBEsol+SOC leaves out, so their difference needn't have the size, or even the sign, of spin–orbit coupling's own effect.", "r²SCAN": 0.558, "PBEsol": 0.555, "RPBE": 0.546, "PBEsol+SOC": 0.648}, {"member": "1.16 nm, of Al9Ir3", "note": "It has moments in r²SCAN, unlike the bulk in these runs. r²SCAN tends to overestimate a metal's moments, so they may be too large or spurious.", "r²SCAN": 0.393, "PBEsol": 0.397, "RPBE": 0.395}, {"member": "1.93 nm, of Al15Ir5", "note": "It has moments in r²SCAN, unlike the bulk in these runs. r²SCAN tends to overestimate a metal's moments, so they may be too large or spurious.", "r²SCAN": 0.308, "PBEsol": 0.354, "RPBE": 0.339}, {"member": "3.10 nm, of Al24Ir8", "note": "It has moments in r²SCAN, unlike the bulk in these runs. r²SCAN tends to overestimate a metal's moments, so they may be too large or spurious.", "r²SCAN": 0.281, "PBEsol": 0.312, "RPBE": 0.301}], "agreement": {"margin": 0.007, "all methods": {"on_each_member's_sign": {"agree": 5, "disagree": 0}, "on_each_pair's_order": {"agree": 10, "disagree": 0}}, "PBEsol against r²SCAN": {"on_each_member's_sign": {"agree": 5, "disagree": 0}, "on_each_pair's_order": {"agree": 10, "disagree": 0}, "mean_difference": 0.0202, "mean_absolute_difference_as_percent_of_the_mean_size": 4.9, "mean_absolute_difference_in_changes_between_members_as_percent_of_their_mean_size": 12.6}, "RPBE against r²SCAN": {"on_each_member's_sign": {"agree": 5, "disagree": 0}, "on_each_pair's_order": {"agree": 10, "disagree": 0}, "mean_difference": 0.0064, "mean_absolute_difference_as_percent_of_the_mean_size": 3.4, "mean_absolute_difference_in_changes_between_members_as_percent_of_their_mean_size": 11.6}, "PBEsol+SOC against r²SCAN": {"on_each_member's_sign": {"agree": 2, "disagree": 0}, "on_each_pair's_order": {"agree": 1, "disagree": 0}, "mean_difference": 0.082, "mean_absolute_difference_as_percent_of_the_mean_size": 13.5, "mean_absolute_difference_in_changes_between_members_as_percent_of_their_mean_size": 16.8}}}, {"quantity": "the excess energy over the bulk and any surplus element, for the nominal surface, as a mean of both faces, in J/m²", "methods_and_checks": [{"for": ["0.39 nm, of Al3Ir", "0.77 nm, of Al6Ir2"], "about": "Plane-wave DFT in VASP, for perfect, free-standing cuts through the crystal, relaxed in r²SCAN in their shortest repeat, and scaled to each other method's lattice. PBEsol+SOC has spin–orbit coupling. Sizes are nominal. The ballistic conductance counts the open channels at 300 K, and isn't a resistivity. It hasn't been checked against measurements."}, {"for": ["1.16 nm, of Al9Ir3", "1.93 nm, of Al15Ir5", "3.10 nm, of Al24Ir8"], "about": "Plane-wave DFT in VASP, for perfect, free-standing cuts through the crystal, relaxed in r²SCAN in their shortest repeat, and scaled to each other method's lattice. Sizes are nominal. The ballistic conductance counts the open channels at 300 K, and isn't a resistivity. It hasn't been checked against measurements."}], "members": [{"member": "0.39 nm, of Al3Ir", "note": "It has moments in r²SCAN, unlike the bulk in these runs. r²SCAN tends to overestimate a metal's moments, so they may be too large or spurious. In r²SCAN two starts ended in different states of the spins, and this is the lowest that we found. PBEsol's state has some spin, which PBEsol+SOC leaves out, so their difference needn't have the size, or even the sign, of spin–orbit coupling's own effect. In PBEsol and RPBE two starts ended in different states of the spins. ", "r²SCAN": 1.74, "PBEsol": 1.78, "RPBE": 1.48}, {"member": "0.77 nm, of Al6Ir2", "note": "It has moments in r²SCAN, unlike the bulk in these runs. r²SCAN tends to overestimate a metal's moments, so they may be too large or spurious. In r²SCAN two starts ended in different states of the spins, and this is the lowest that we found. PBEsol's state has some spin, which PBEsol+SOC leaves out, so their difference needn't have the size, or even the sign, of spin–orbit coupling's own effect.", "r²SCAN": 1.5, "PBEsol": 1.59, "RPBE": 1.29}, {"member": "1.16 nm, of Al9Ir3", "note": "It has moments in r²SCAN, unlike the bulk in these runs. r²SCAN tends to overestimate a metal's moments, so they may be too large or spurious.", "r²SCAN": 1.47, "PBEsol": 1.58, "RPBE": 1.27}, {"member": "1.93 nm, of Al15Ir5", "note": "It has moments in r²SCAN, unlike the bulk in these runs. r²SCAN tends to overestimate a metal's moments, so they may be too large or spurious.", "r²SCAN": 1.46, "PBEsol": 1.59, "RPBE": 1.27}, {"member": "3.10 nm, of Al24Ir8", "note": "It has moments in r²SCAN, unlike the bulk in these runs. r²SCAN tends to overestimate a metal's moments, so they may be too large or spurious.", "r²SCAN": 1.46, "PBEsol": 1.58, "RPBE": 1.27}], "agreement": {"margin": 0.03, "all methods": {"on_each_member's_sign": {"agree": 5, "disagree": 0}, "on_each_pair's_order": {"agree": 4, "disagree": 0, "too_close_to_tell": 6}}, "PBEsol against r²SCAN": {"on_each_member's_sign": {"agree": 5, "disagree": 0}, "on_each_pair's_order": {"agree": 4, "disagree": 0, "too_close_to_tell": 6}, "mean_difference": 0.098, "mean_absolute_difference_as_percent_of_the_mean_size": 6.4, "mean_absolute_difference_in_changes_between_members_as_percent_of_their_mean_size": 35.0}, "RPBE against r²SCAN": {"on_each_member's_sign": {"agree": 5, "disagree": 0}, "on_each_pair's_order": {"agree": 4, "disagree": 0, "too_close_to_tell": 6}, "mean_difference": -0.21, "mean_absolute_difference_as_percent_of_the_mean_size": 13.8, "mean_absolute_difference_in_changes_between_members_as_percent_of_their_mean_size": 26.7}}}]}